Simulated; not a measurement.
{"formula": "GeTa2O6", "space_group": "Cc", "property": "Bader charges", "method": {"name": "r²SCAN, with Bader's analysis of the density", "program": "our DFT code", "known_error": "In our tests on over 100 crystals, our DFT code's and VASP's mean charges of an element differed by 0.01 e in the median, and by about 0.3 e at most, in perchlorates, where our DFT code's match a calculation with all the electrons."}, "notes": ["Sites are numbered by element in the order of the structure's list, and are given only where an element's atoms differ by 0.05 e or more.", "A Bader charge is not an oxidation state: in a salt it's usually smaller, and in an alloy it also counts how the atoms share the space.", "Our own script averages the atoms' charges, and gives any maximum of the density on a bond between two like atoms of a non-metal or metalloid to those atoms.", "The values leave out spin–orbit coupling.", "The remaining notes are on the crystal's structure and ground state.", "The gap in r²SCAN is typically 20 to 30% too narrow, by our tests."], "values": {"mean_charges_e": {"Ge": 1.43, "Ta": 3.04, "O": -1.25}, "charges_of_unlike_sites_e": {"O1": -1.27, "O2": -1.19, "O3": -1.31, "O4": -1.31, "O5": -1.2, "O6": -1.22}, "mean_basin_volumes_Å3": {"Ge": 17.4, "Ta": 9.2, "O": 13.0}}, "structure": {"cell": {"a": 16.899, "b": 4.856, "c": 5.547, "beta": 90.03}, "sites": [["Ge", "4a", 0, 0.1913, 0], ["Ta", "4a", 0.1637, 0.2474, 0.3717], ["Ta", "4a", 0.3269, 0.2544, 0.034], ["O", "4a", 0.0618, 0.0776, 0.299], ["O", "4a", 0.1348, 0.4577, 0.6353], ["O", "4a", 0.2104, 0.0628, 0.0494], ["O", "4a", 0.2739, 0.4359, 0.3448], ["O", "4a", 0.3503, 0.0441, 0.7606], ["O", "4a", 0.4235, 0.4245, 0.0806]], "relaxed_in": "r²SCAN", "starting_structure": "a guess, made by putting other elements into another crystal's structure, and relaxing or resizing it with learned potentials"}, "ground_state": {"method": "r²SCAN", "program": "our DFT code", "energy_above_hull_meV_per_atom": 18, "magnetic_order": "none"}, "run_times": {"this_property": ["Our DFT code, r²SCAN single point with Bader charges (18 atoms, 192 k-points): 10 s on 16 vCPUs (AMD EPYC)."]}}